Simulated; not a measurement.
{"formula": "K3LuAs2", "space_group": "Ibam", "property": "Bader charges", "method": {"name": "r²SCAN+rVV10, with Bader's analysis of the density", "program": "our DFT code", "known_error": "In our tests on over 100 crystals, our DFT code's and VASP's mean charges of an element differed by 0.01 e in the median, and by about 0.3 e at most, in perchlorates, where our DFT code's match a calculation with all the electrons."}, "notes": ["A Bader charge is not an oxidation state: in a salt it's usually smaller, and in an alloy it also counts how the atoms share the space.", "Our own script averages the atoms' charges, and gives any maximum of the density on a bond between two like atoms of a non-metal or metalloid to those atoms.", "The remaining notes are on the crystal's structure and ground state.", "The gap in r²SCAN+rVV10 is typically 20 to 30% too narrow, by our tests."], "values": {"mean_charges_e": {"K": 0.75, "Lu": 1.63, "As": -1.94}, "mean_basin_volumes_Å3": {"K": 26.0, "Lu": 17.8, "As": 55.6}}, "structure": {"cell": {"a": 7.851, "b": 15.133, "c": 7.012}, "sites": [["K", "4a", 0, 0, 0.25], ["K", "8j", 0.2106, 0.3102, 0], ["Lu", "4b", 0.5, 0, 0.25], ["As", "8j", 0.1936, 0.5989, 0]], "relaxed_in": "r²SCAN+rVV10", "starting_structure": "a guess, made by putting other elements into another crystal's structure, and relaxing or resizing it with learned potentials"}, "ground_state": {"method": "r²SCAN+rVV10", "program": "our DFT code", "energy_above_hull_meV_per_atom": 13, "magnetic_order": "none"}, "run_times": {"this_property": ["Our DFT code, r²SCAN+rVV10 single point with Bader charges (12 atoms, 96 k-points): 40 s on 4 vCPUs (AMD EPYC)."]}}